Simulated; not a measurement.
{"series": "Core-level shifts of F in rhombohedral LaAlO₃", "what_changes": "its site, its partner and the charge", "about": "These values are gathered from the members' own records, and the series may have further members that aren't given here. A pair of members is compared in the methods that have both. The methods disagree on it if two put it in opposite orders, each by more than any stated margin, and it's otherwise too close to tell if one is within that margin. Signs are counted likewise. A percentage is null where the mean size is within the margin. Agreement between methods doesn't show that they're right.", "quantities": [{"quantity": "its F 1s shift, against the line of F_O(+1) in the same crystal, in eV", "methods_and_checks": ["Each is a ΔSCF shift in VASP, with a whole core hole, on r²SCAN's structure in a cell of 160 sites, and is positive for a higher binding energy. A small v is a vacancy. This method missed its lab check: r²SCAN's shifts of hosts' atoms were a mean 56% off those measured for the same bonds at surfaces, at interfaces and in films, mostly too large at charged defects and too small at neutral ones, and its shifts of guests were 89% off. That of Si–H in silicon had the wrong sign, and no metal's line was checked."], "members": [{"member": "Ca_La–F_O(0)", "note": "The F has 2 Al at 2.01 to 2.02 Å, 1 Ca at 2.51 Å and 3 La at 2.75 to 3.02 Å.", "r²SCAN": -0.27, "HSE06": -0.29, "PBEsol": -0.27}, {"member": "F_O–H_i(0)", "note": "The F has 1 Al at 1.85 Å, 1 O at 2.34 Å and 3 La at 2.35 to 3.13 Å.", "r²SCAN": -1.07, "HSE06": -1.08, "PBEsol": -0.98}, {"member": "F_O–Mg_Al(0)", "note": "The F has 1 Al at 1.94 Å, 1 Mg at 2.02 Å and 4 La at 2.59 to 2.91 Å.", "r²SCAN": -0.17, "HSE06": -0.17, "PBEsol": -0.17}, {"member": "F_O–N_O(0)", "note": "The F has 2 Al at 1.96 to 2.08 Å and 4 La at 2.60 to 2.87 Å.", "r²SCAN": -0.25, "HSE06": -0.26, "PBEsol": -0.24}, {"member": "F_O–Sr_La(0)", "note": "The F has 2 Al at 2.01 to 2.02 Å, 1 Sr at 2.54 Å and 3 La at 2.75 to 2.91 Å.", "r²SCAN": -0.22, "HSE06": -0.24, "PBEsol": -0.2}, {"member": "F_O–v_Al(-2)", "note": "The F has 1 Al at 1.87 Å and 4 La at 2.53 to 2.78 Å.", "r²SCAN": -1.08, "HSE06": -1.06, "PBEsol": -1.02}, {"member": "F_O–v_La(-2)", "note": "The F has 2 Al at 1.98 Å and 3 La at 2.70 to 2.93 Å.", "r²SCAN": -0.76, "HSE06": -0.78, "PBEsol": -0.72}], "agreement": {"margin": 0.1, "all methods": {"on_each_member's_sign": {"agree": 7, "disagree": 0}, "on_each_pair's_order": {"agree": 14, "disagree": 0, "too_close_to_tell": 7}}, "HSE06 against r²SCAN": {"on_each_member's_sign": {"agree": 7, "disagree": 0}, "on_each_pair's_order": {"agree": 14, "disagree": 0, "too_close_to_tell": 7}, "mean_difference": -0.00857, "mean_absolute_difference_as_percent_of_the_mean_size": 2.6, "mean_absolute_difference_in_changes_between_members_as_percent_of_their_mean_size": 3.4}, "PBEsol against r²SCAN": {"on_each_member's_sign": {"agree": 7, "disagree": 0}, "on_each_pair's_order": {"agree": 14, "disagree": 0, "too_close_to_tell": 7}, "mean_difference": 0.0314, "mean_absolute_difference_as_percent_of_the_mean_size": 5.8, "mean_absolute_difference_in_changes_between_members_as_percent_of_their_mean_size": 8.5}}}]}